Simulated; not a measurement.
{"series": "Ordered monolayers: R = octadecyl; bare monoclinic HfO₂(001); 2.53 molecules per nm²", "what_changes": "the head", "about": "These values are gathered from the members' own records, and the series may have further members that aren't given here. A pair of members is compared in the methods that have both. The methods disagree on it if two put it in opposite orders, each by more than any stated margin, and it's otherwise too close to tell if one is within that margin. Signs are counted likewise. A percentage is null where the mean size is within the margin. Agreement between methods doesn't show that they're right.", "quantities": [{"quantity": "the energy of the equation, per molecule, in eV", "methods_and_checks": ["Plane-wave PAW DFT in VASP 6.6.1, at 0 K with no vibrations. rev-vdW-DF2 relaxed the structures, and r²SCAN+rVV10, optB88-vdW and BEEF-vdW are single points on those. These calculations missed our marks against measured monolayers, as their changes of work function are off by 69 to 87%, mostly too negative, and their energies are unchecked. A second, harder search of 55 random layers found a packing over 0.1 eV lower for 3 of them, by up to 0.3 eV (16%). It moved their changes of work function, which depend strongly on the packing, by about 0.14 eV (12%) on average, and by up to 1.6 eV."], "members": [{"member": "R–COOH → RCOO* + H*", "note": "One of the face's O has moved by 1.8 Å under the layer, and the values include that change of the face.", "rev-vdW-DF2": -3.79, "r²SCAN+rVV10": -4.07, "optB88-vdW": -4.52, "BEEF-vdW": -3.15}, {"member": "R–OH → RO* + H*", "rev-vdW-DF2": -3.5, "r²SCAN+rVV10": -3.74, "optB88-vdW": -4.19, "BEEF-vdW": -2.71}, {"member": "R–PO(OH)₂ → RPO₃H* + H*", "note": "Protons moved as it relaxed. In each cell the molecules have given 4 to the face, where by the equation they give 2. The values are of the relaxed structure. One of the face's O has moved by 2.8 Å under the layer, and the values include that change of the face.", "rev-vdW-DF2": -4.97, "r²SCAN+rVV10": -5.41, "optB88-vdW": -5.71, "BEEF-vdW": -3.87}, {"member": "R–SH → RS* + H*", "note": "One of the face's O has moved by 2.2 Å under the layer, and the values include that change of the face.", "rev-vdW-DF2": -2.86, "r²SCAN+rVV10": -3.11, "optB88-vdW": -3.54, "BEEF-vdW": -2.16}, {"member": "R–SO₃H → RSO₃* + H*", "note": "One of the face's O has moved by 2.1 Å under the layer, and the values include that change of the face.", "rev-vdW-DF2": -4.23, "r²SCAN+rVV10": -4.55, "optB88-vdW": -4.98, "BEEF-vdW": -3.62}], "agreement": {"margin": 0.1, "all methods": {"on_each_member's_sign": {"agree": 5, "disagree": 0}, "on_each_pair's_order": {"agree": 10, "disagree": 0}}, "r²SCAN+rVV10 against rev-vdW-DF2": {"on_each_member's_sign": {"agree": 5, "disagree": 0}, "on_each_pair's_order": {"agree": 10, "disagree": 0}, "mean_difference": -0.306, "mean_absolute_difference_as_percent_of_the_mean_size": 7.9, "mean_absolute_difference_in_changes_between_members_as_percent_of_their_mean_size": 9.5}, "optB88-vdW against rev-vdW-DF2": {"on_each_member's_sign": {"agree": 5, "disagree": 0}, "on_each_pair's_order": {"agree": 10, "disagree": 0}, "mean_difference": -0.718, "mean_absolute_difference_as_percent_of_the_mean_size": 18.6, "mean_absolute_difference_in_changes_between_members_as_percent_of_their_mean_size": 3.8}, "BEEF-vdW against rev-vdW-DF2": {"on_each_member's_sign": {"agree": 5, "disagree": 0}, "on_each_pair's_order": {"agree": 10, "disagree": 0}, "mean_difference": 0.768, "mean_absolute_difference_as_percent_of_the_mean_size": 19.8, "mean_absolute_difference_in_changes_between_members_as_percent_of_their_mean_size": 22.8}}}, {"quantity": "the change of work function, in eV", "methods_and_checks": ["Plane-wave PAW DFT in VASP 6.6.1, at 0 K with no vibrations. rev-vdW-DF2 relaxed the structures, and r²SCAN+rVV10, optB88-vdW and BEEF-vdW are single points on those. These calculations missed our marks against measured monolayers, as their changes of work function are off by 69 to 87%, mostly too negative, and their energies are unchecked. A second, harder search of 55 random layers found a packing over 0.1 eV lower for 3 of them, by up to 0.3 eV (16%). It moved their changes of work function, which depend strongly on the packing, by about 0.14 eV (12%) on average, and by up to 1.6 eV."], "members": [{"member": "R–COOH → RCOO* + H*", "note": "One of the face's O has moved by 1.8 Å under the layer, and the values include that change of the face.", "rev-vdW-DF2": -1.89, "r²SCAN+rVV10": -1.92, "optB88-vdW": -1.89, "BEEF-vdW": -1.84}, {"member": "R–OH → RO* + H*", "rev-vdW-DF2": -1.46, "r²SCAN+rVV10": -1.47, "optB88-vdW": -1.47, "BEEF-vdW": -1.44}, {"member": "R–PO(OH)₂ → RPO₃H* + H*", "note": "Protons moved as it relaxed. In each cell the molecules have given 4 to the face, where by the equation they give 2. The values are of the relaxed structure. One of the face's O has moved by 2.8 Å under the layer, and the values include that change of the face.", "rev-vdW-DF2": -1.51, "r²SCAN+rVV10": -1.51, "optB88-vdW": -1.51, "BEEF-vdW": -1.44}, {"member": "R–SH → RS* + H*", "note": "One of the face's O has moved by 2.2 Å under the layer, and the values include that change of the face.", "rev-vdW-DF2": -0.95, "r²SCAN+rVV10": -0.93, "optB88-vdW": -0.94, "BEEF-vdW": -0.88}, {"member": "R–SO₃H → RSO₃* + H*", "note": "One of the face's O has moved by 2.1 Å under the layer, and the values include that change of the face.", "rev-vdW-DF2": -1.61, "r²SCAN+rVV10": -1.61, "optB88-vdW": -1.62, "BEEF-vdW": -1.56}], "agreement": {"margin": 0.3, "all methods": {"on_each_member's_sign": {"agree": 5, "disagree": 0}, "on_each_pair's_order": {"agree": 6, "disagree": 0, "too_close_to_tell": 4}}, "r²SCAN+rVV10 against rev-vdW-DF2": {"on_each_member's_sign": {"agree": 5, "disagree": 0}, "on_each_pair's_order": {"agree": 6, "disagree": 0, "too_close_to_tell": 4}, "mean_difference": -0.004, "mean_absolute_difference_as_percent_of_the_mean_size": 0.8, "mean_absolute_difference_in_changes_between_members_as_percent_of_their_mean_size": 5.4}, "optB88-vdW against rev-vdW-DF2": {"on_each_member's_sign": {"agree": 5, "disagree": 0}, "on_each_pair's_order": {"agree": 6, "disagree": 0, "too_close_to_tell": 4}, "mean_difference": -0.002, "mean_absolute_difference_as_percent_of_the_mean_size": 0.4, "mean_absolute_difference_in_changes_between_members_as_percent_of_their_mean_size": 2.5}, "BEEF-vdW against rev-vdW-DF2": {"on_each_member's_sign": {"agree": 5, "disagree": 0}, "on_each_pair's_order": {"agree": 6, "disagree": 0, "too_close_to_tell": 4}, "mean_difference": 0.052, "mean_absolute_difference_as_percent_of_the_mean_size": 3.5, "mean_absolute_difference_in_changes_between_members_as_percent_of_their_mean_size": 5.9}}}]}